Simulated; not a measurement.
{"property": "nucleation of a metal on a surface: a small cluster, flat against heaped", "metal": "Ni", "atoms": 5, "substrate": "β-Si₃N₄(10-10) with 4.5 NH₂ and 4.5 NH per nm²", "series": ["Ni clusters on β-Si₃N₄(10-10) with 4.5 NH₂ and 4.5 NH per nm², by the number of atoms", "Clusters of 5 atoms on β-Si₃N₄(10-10) with 4.5 NH₂ and 4.5 NH per nm², by the metal", "Clusters of 5 Ni atoms, by the substrate"], "slab": "The slab was cut from the bulk crystal, with six planes of Si. Its lowest layers are held at the bulk's places, and their cut bonds are capped with H. Its top was annealed with the learned potential PET-MAD-S 1.6, and r²SCAN+rVV10 then chose among several forms. Its cell has 120 atoms.", "method": "Plane-wave PAW DFT, with a dipole correction, a 2×2 k-mesh and 0.03 eV of Gaussian smearing, from which the energies are extrapolated to none. r²SCAN+rVV10 (cutoff 510 eV) chose the structures. PBEsol (510 eV) and rev-vdW-DF2 (510 eV) relaxed those again wherever they give a value, with no wider search. All are on r²SCAN+rVV10's lattice. In the DFT code each final energy had a search for lower electronic states with collinear spins, which doesn't try every magnetic order. There is no spin–orbit, zero-point or thermal term, and no vibrations were calculated. The free atom is in each method's lowest state, which needn't be the real atom's.", "search": "The learned potentials PET-MAD-S v1.6.0 and PET-OMat-S v1.0.0 (with D3) and a third one relaxed 610 random, grown and altered starts, some of them as deep as the lone adatom, and any that split or came within 4.3 Å of its periodic image was dropped. r²SCAN+rVV10 at 450 eV on a 1×1 k-mesh shifted off Γ began to relax 45 of their low structures, and went on with 7, of which 4 had the full settings. A potential also chose some of the relaxations' steps, but every structure here ends on DFT's own forces (at most 0.06 eV/Å, or 0.08 in the other relaxed methods).", "definitions": "A cluster is heaped if an atom sits on top of others, or stands over 1.2 Å above one and clearly further from the slab, so an upright one counts. Any other is called flat, and can be tilted, puckered or even three-dimensional. Either may be a saddle. One under which a bond of the slab has parted counts apart, as reacted. Reactions, alloying and defects weren't searched for. But for their difference, the energies are of the lower of flat and heaped, and a positive binding is a gain.", "known_errors": "This method missed our own marks against measurements. In r²SCAN+rVV10, dimers' binding on metals had a median error of 47% (0.09 eV; always guessing the measured median gives 34%), too strong in 6 of 14, with the right sign in 10 of 11 changes over 0.1 eV. Lone atoms' binding, nearly all on metals, had a median error of 26% (0.53 eV; always guessing the measured median gives 15%), too strong in 21 of 26, with the right sign in 48 of 62 changes over 0.1 eV. Whether the flat cluster of six is the lower gave the observed wetting in 50 of 59 pairs, and wrongly said 'wets' in 9 and 'does not wet' in 0, while guessing that metals alone are wetted gets 50. No nitride, silica or passivated face was among these. A search of twice the effort from another seed, on 25 random pairs of this sort, ended over 0.1 eV lower for 8 of 129 structures and as much higher for 1 (by at most 1.2 eV, or 11% of that one's binding against free atoms). It found 6 forms that the first hadn't, and missed 3. With a denser mesh (and a metal one layer thicker) or a wider sheet, the binding per atom of 12 clusters of four against free atoms moved by at most 0.09 eV (2%). Heaped less flat moved by at most 0.11 eV (10% of its mean size), but for one case whose new search missed the lowest heap, by 2.0 eV.", "doubts": ["Some of these results are doubtful; see the notes after them."], "note": "Its flat form's atoms differ in height by 1.0 Å, so that form isn't a level layer. Its heaped form reaches 1.1 Å deeper than the flat one, into the surface or a hollow of it, and so isn't a mound on top.", "energies_eV": {"heaped less flat, for the whole cluster (positive if flat is lower)": {"r²SCAN+rVV10": -1.02, "PBEsol": -1.19, "rev-vdW-DF2": -0.99}, "binding per atom, against lone adatoms": {"r²SCAN+rVV10": 1.39, "PBEsol": 1.0, "rev-vdW-DF2": 1.17}, "binding of the last atom, against a lone adatom": {"r²SCAN+rVV10": 2.0, "PBEsol": 1.86, "rev-vdW-DF2": 1.92}, "energy per atom over the bulk metal": {"r²SCAN+rVV10": 1.85, "PBEsol": 1.87, "rev-vdW-DF2": 1.72}, "binding per atom, against free atoms": {"r²SCAN+rVV10": 3.0, "PBEsol": 3.59, "rev-vdW-DF2": 3.15}, "binding against two clusters, of 3 and 2 atoms": {"r²SCAN+rVV10": 2.27, "PBEsol": 2.38, "rev-vdW-DF2": 2.46}}, "agreement_on_the_sign": {"heaped less flat, for the whole cluster (positive if flat is lower)": "all 3 methods agree", "binding per atom, against lone adatoms": "all 3 methods agree"}, "reacted_over_the_lowest_intact_in_r²SCAN+rVV10_eV": -0.87, "structures_in_r²SCAN+rVV10": {"surface_cell_ang": [[11.56, 0.0], [-1.57, 11.45]], "flat": {"shape": "three-dimensional", "raised_atoms": 0, "distances_between_neighbours_ang": [2.22, 2.22, 2.26, 2.28, 2.28, 2.29, 2.36], "each_atom's_nearest_in_the_slab_ang": ["N 1.99", "N 2.03", "H 2.54", "N 1.96", "H 2.60"], "heights_over_the_clean_slab's_highest_atom_but_H_ang": [0.42, 0.33, 1.25, 0.38, 1.31], "largest_move_of_a_slab_atom_but_H_ang": 0.41, "bader_charge_e": -0.09, "atoms'_Hirshfeld_moments_muB": [0.8, 0.9, 0.9, 0.7, 0.9], "moment_of_the_cell_muB": 4.0, "highest_filled_and_lowest_empty_level_on_the_mesh_from_the_vacuum_eV": [-3.27, -2.57], "binding_within_the_cluster_lifted_off_and_frozen_eV": 10.13, "binding_of_that_frozen_cluster_to_the_slab_eV": 3.86, "distance_to_its_periodic_image_ang": 7.6, "atoms_from_its_middle_ang": ["Ni 1.24 0.73 -0.32", "Ni -0.47 2.25 -0.41", "Ni -0.83 0.20 0.51", "Ni -0.93 -1.88 -0.36", "Ni 1.00 -1.30 0.57"], "nearest_slab_atoms_ang": ["N -2.32 -3.22 -0.71", "N 2.56 2.16 -0.70", "N 0.23 4.13 -0.72", "H 2.22 2.95 -0.16", "H -2.06 -4.10 -0.26", "H 0.92 -1.59 -2.01", "H -0.56 4.75 -0.45", "H -3.23 -2.90 -0.37", "H 3.47 1.89 -0.35", "H -1.12 0.19 -2.01", "H 1.02 4.47 -0.18", "H 3.81 -0.20 -0.36", "N -0.64 3.14 -3.15", "Si -2.35 -3.29 -2.48", "N 1.58 1.24 -3.19", "H -0.06 -4.70 -0.14", "Si 0.42 4.32 -2.47", "Si 2.63 2.40 -2.47", "H -3.03 1.86 -2.10", "H -3.94 -1.01 -0.24", "N -0.74 -3.67 -2.95", "N -2.95 -1.75 -2.95", "N -1.13 0.35 -3.02", "Si -0.09 1.54 -3.62", "N 1.07 -1.56 -3.02"]}, "heaped": {"shape": "three-dimensional", "raised_atoms": 2, "distances_between_neighbours_ang": [2.26, 2.26, 2.28, 2.28, 2.29, 2.3, 2.31, 2.32, 2.39], "each_atom's_nearest_in_the_slab_ang": ["N 1.94", "N 2.08, N 2.11, H 2.26, H 2.33", "H 2.87, H 3.15", "H 3.04, H 3.19, H 3.40", "N 1.97"], "heights_over_the_clean_slab's_highest_atom_but_H_ang": [0.7, -0.72, 1.23, 1.28, 0.63], "largest_move_of_a_slab_atom_but_H_ang": 0.32, "bader_charge_e": -0.1, "atoms'_Hirshfeld_moments_muB": [0.6, 0.8, 1.0, 1.0, 0.4], "moment_of_the_cell_muB": 4.0, "highest_filled_and_lowest_empty_level_on_the_mesh_from_the_vacuum_eV": [-3.21, -2.51], "binding_within_the_cluster_lifted_off_and_frozen_eV": 10.67, "binding_of_that_frozen_cluster_to_the_slab_eV": 4.34, "distance_to_its_periodic_image_ang": 9.5, "atoms_from_its_middle_ang": ["Ni -1.25 -1.43 0.08", "Ni -0.03 -0.09 -1.34", "Ni -0.84 0.80 0.60", "Ni 0.87 -0.71 0.66", "Ni 1.25 1.42 0.00"], "nearest_slab_atoms_ang": ["N -2.44 -2.82 -0.56", "N 2.49 2.84 -0.58", "N 1.07 -0.99 -2.86", "N -1.11 0.90 -2.87", "H -1.67 1.28 -2.10", "H 1.59 -1.54 -2.18", "H 3.39 2.60 -0.17", "H 2.15 3.70 -0.16", "H -2.09 -3.73 -0.24", "H -3.39 -2.63 -0.24", "H -0.09 3.73 -0.26", "H 3.72 0.40 -0.26", "H -3.85 -0.60 -0.10", "H -0.03 -3.89 -0.11", "Si -2.37 -2.72 -2.31", "N 1.59 1.82 -3.12", "Si 2.12 0.23 -3.53", "Si -0.07 2.13 -3.53", "Si 2.61 2.98 -2.35", "Si 0.14 -2.07 -3.87", "Si -2.06 -0.16 -3.87", "N -2.97 -1.19 -2.83"]}, "reacted": {"shape": "three-dimensional", "distances_between_neighbours_ang": [2.24, 2.25, 2.27, 2.28, 2.3, 2.34, 2.41, 2.48, 3.02], "each_atom's_nearest_in_the_slab_ang": ["H 2.92, H 2.95, H 2.97", "N 2.04, N 2.22", "N 2.01, N 2.27", "H 1.60, N 1.94, N 2.03", "H 1.69"], "heights_over_the_clean_slab's_highest_atom_but_H_ang": [1.13, 0.55, -0.69, 0.6, 1.41], "slab_bonds_parted": {"H–N": 1}, "largest_move_of_a_slab_atom_but_H_ang": 0.56, "bader_charge_e": 0.87, "atoms'_Hirshfeld_moments_muB": [0.8, 0.9, 0.8, 0.5, 0.7], "moment_of_the_cell_muB": 4.0, "highest_filled_and_lowest_empty_level_on_the_mesh_from_the_vacuum_eV": [-3.12, -2.28], "distance_to_its_periodic_image_ang": 7.7, "atoms_from_its_middle_ang": ["Ni 1.79 -0.07 0.53", "Ni -0.03 -1.35 -0.05", "Ni 0.57 0.54 -1.29", "Ni -2.11 -0.01 0.00", "Ni -0.22 0.89 0.81"], "nearest_slab_atoms_ang": ["H -1.83 1.41 0.70", "N -1.92 -1.83 -0.64", "N 1.61 -0.14 -2.87", "N -4.06 -0.03 -0.58", "N 0.31 -3.49 -0.57", "N -0.58 1.77 -2.81", "H -1.09 2.04 -1.97", "H 2.23 -0.76 -2.33", "H -4.33 -0.95 -0.24", "H -0.57 -3.76 -0.14", "H -2.44 -2.55 -0.13", "H -4.75 0.63 -0.21", "H 4.28 1.22 -0.29", "H 1.02 -4.11 -0.16", "H 2.37 2.70 -0.34", "N -2.48 -0.31 -2.92", "Si -1.89 -1.84 -2.33", "Si -4.06 0.06 -2.33", "N -0.31 -2.23 -2.95", "Si 2.63 1.12 -3.51", "Si 0.64 -1.17 -3.89", "N 2.06 2.67 -3.06", "Si 0.31 -3.71 -2.32", "Si 0.42 3.02 -3.48", "Si -1.54 0.75 -3.86"]}}, "lone_adatom": {"binding_against_the_free_atom_eV": {"r²SCAN+rVV10": 1.61, "PBEsol": 2.59, "rev-vdW-DF2": 1.99}, "in_r²SCAN+rVV10": {"each_atom's_nearest_in_the_slab_ang": ["N 1.95, N 1.95, H 2.00"], "heights_over_the_clean_slab's_highest_atom_but_H_ang": [-0.9], "largest_move_of_a_slab_atom_but_H_ang": 0.9, "bader_charge_e": 0.07, "atoms'_Hirshfeld_moments_muB": [0.0], "moment_of_the_cell_muB": 0.0, "highest_filled_and_lowest_empty_level_on_the_mesh_from_the_vacuum_eV": [-2.56, -0.88]}}, "free_atom's_unpaired_electrons": {"r²SCAN+rVV10": 2.0, "PBEsol": 2.0, "rev-vdW-DF2": 2.0, "HSE06+D3(BJ)": 2.0}, "bulk_metal_cohesive_energy_eV": {"r²SCAN+rVV10": 4.85, "PBEsol": 5.46, "rev-vdW-DF2": 4.88}, "clean_slab_in_r²SCAN+rVV10": {"band_edges_from_the_vacuum_on_a_2x2_mesh_through_Gamma_eV": [-4.8, -0.71]}, "other_runs": "Those of the lone adatom, the clean slab and the other references are in this pair's record of two atoms, and each smaller cluster's in its own.", "notes_on_the_results": {"doubts": ["Under the lone adatom, a slab atom over 4.5 Å away moved by 1.2 Å, so its energy may include a change of the surface itself.", "The lone adatom lies 0.9 Å below the slab's highest atom but H, and so in the surface or a hollow of it.", "An atom of the heaped cluster of 4 lies 0.8 Å below the slab's highest atom but H, and so in the surface or a hollow of it.", "An atom of the heaped cluster lies 0.7 Å below the slab's highest atom but H, and so in the surface or a hollow of it.", "With 2 and 5 Ni a reacted structure lies lower in r²SCAN+rVV10, so the intact ones that the energies use are only metastable.", "The program questioned the state or energy of the lone adatom in HSE06+D3(BJ) (dispersion_reference_change), the flat cluster of 4 in HSE06+D3(BJ) (lost_charge_order), the heaped cluster of 4 in HSE06+D3(BJ) (dispersion_reference_change), the flat cluster in PBEsol (unconfirmed_state), the heaped cluster in PBEsol (unconfirmed_state) and the free atom in rev-vdW-DF2 (unconfirmed_state)."]}, "run_times": ["relaxations with a learned potential, and not DFT, 5 runs (125 atoms): 1 to 39 s each on one shared H100.", "search for a cluster's structures on the learned potential PET-MAD-S v1.6.0 (125 atoms): 1,276 s on 8 vCPUs (AMD EPYC).", "search for a cluster's structures on the learned potential PET-OMat-S v1.0.0 (125 atoms): 1,542 s on 8 vCPUs (AMD EPYC).", "r²SCAN+rVV10 points of a first look at a cluster, in the DFT code, 11 runs (125 atoms): 12 to 26 s each on one H100.", "r²SCAN+rVV10 points of a first look at a cluster (first steps chosen on PET-MAD-S v1.6.0, corrected to them), in the DFT code, 16 runs (125 atoms): 21 to 38 s each on one H100.", "r²SCAN+rVV10 points of a first look at a cluster (first steps chosen on PET-OMat-S v1.0.0, corrected to them), in the DFT code, 17 runs (125 atoms): 19 to 31 s each on one H100.", "r²SCAN+rVV10 points that relax a cluster (first steps chosen on PET-OMat-S v1.0.0, corrected to them), in the DFT code, 5 runs (125 atoms): 22 to 36 s each on one H100.", "r²SCAN+rVV10 points that relax a cluster, in the DFT code, 2 runs (125 atoms): 20 to 22 s each on one H100.", "r²SCAN+rVV10 points that relax a cluster, with the search for lower states, in the DFT code, 2 runs (125 atoms): 42 to 57 s each on one H100.", "r²SCAN+rVV10 points that relax a cluster, with the search for lower states (first steps chosen on PET-OMat-S v1.0.0, corrected to them), in the DFT code, 2 runs (125 atoms): 60 to 99 s each on one H100.", "search for a cluster's structures at the lone adatom's depth, on the learned potential PET-MAD-S v1.6.0, 3 runs (125 atoms): 347 to 748 s each on 16 vCPUs (AMD EPYC, Intel Xeon).", "search for a cluster's structures at the lone adatom's depth, on the learned potential PET-OMat-S v1.0.0, 3 runs (125 atoms): 264 to 353 s each on 16 vCPUs (AMD EPYC, Intel Xeon).", "PBEsol points that relax a cluster, with the search for lower states, in the DFT code, 2 runs (125 atoms): 42 to 43 s each on one H100.", "rev-vdW-DF2 points that relax a cluster, with the search for lower states, in the DFT code, 2 runs (125 atoms): 42 s each on one H100.", "r²SCAN+rVV10 single points of a cluster lifted off its slab, with the search for lower states, in the DFT code, 2 runs (5 atoms): 22 to 26 s each on one H100."]}